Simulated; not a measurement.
{"series": "Selective deposition: MoO₂Cl₂ [dichlorodioxomolybdenum] on a layer of each inhibitor on bare WC(0001), ending in W", "what_changes": "the inhibitor", "about": "These values are gathered from the members' own records, and the series may have further members that aren't given here. A pair of members is compared in the methods that have both. The methods disagree on it if two put it in opposite orders, each by more than any stated margin, and it's otherwise too close to tell if one is within that margin. Signs are counted likewise. A percentage is null where the mean size is within the margin. Agreement between methods doesn't show that they're right.", "quantities": [{"quantity": "the whole precursor's adsorption energy on the full layer, in eV", "methods_and_checks": ["Plane-wave PAW DFT on slabs in the DFT code. Learned potentials proposed the structures, r²SCAN+rVV10 converged them, and any other method is a single point on those. Energies have no zero-point terms. Each member has the fastest of its searched reactions, by transition-state theory at 250 °C and 10 Pa, so the sort can change along the series. A product can fall back until its by-product leaves, or until a further step uses it up, which is assumed to take a second. An H atom that splits off an arriving molecule on a metal is assumed not to return. The layer is one packing in a small periodic cell, on an ideal slab, and a missing molecule repeats in every cell. A real layer has a range of gaps, and boundaries and dirt, and can spread aside to make room. A co-reactant can also change it, as by hydrolysing a silane's remaining ligands. So these numbers don't say whether a real film grows. No barrier in a layer has been checked against a measurement. Forty cases on layers were searched again, from another seed and with twice the effort. In r²SCAN+rVV10, 76 bound states moved by 0.06 eV on average (5% of the binding), and three were lower by 0.2 to 0.9 eV. 126 reactions' tops moved by 0.15 eV (13% of their mean distance from the gas's level): 12 were lower by 0.2 to 1.3 eV, and 14 higher by 0.2 to 1.0. So the fastest rate at 250 °C moved over a hundredfold on 17 of 75 faces. Both searches share their potentials and their rules for sites, and can miss the same path. These are calculated steps on ideal slabs, and no forecast of whether or where a film grows, even where the methods agree. A rule that we built on such steps called 22 of 50 published cases of selective deposition rightly (44%), where always saying “no selectivity” gets 25."], "members": [{"member": "SiMe₃(NMe₂) [(dimethylamino)trimethylsilane]", "r²SCAN+rVV10": -3.73, "rev-vdW-DF2": -3.52, "optB88-vdW": -3.66}, {"member": "aniline", "r²SCAN+rVV10": -1.3, "rev-vdW-DF2": -1.1, "optB88-vdW": -1.31}], "agreement": {"margin": 0.1, "all methods": {"on_each_member's_sign": {"agree": 2, "disagree": 0}, "on_each_pair's_order": {"agree": 1, "disagree": 0}}, "rev-vdW-DF2 against r²SCAN+rVV10": {"on_each_member's_sign": {"agree": 2, "disagree": 0}, "on_each_pair's_order": {"agree": 1, "disagree": 0}, "mean_difference": 0.205, "mean_absolute_difference_as_percent_of_the_mean_size": 8.2, "mean_absolute_difference_in_changes_between_members_as_percent_of_their_mean_size": 0.4}, "optB88-vdW against r²SCAN+rVV10": {"on_each_member's_sign": {"agree": 2, "disagree": 0}, "on_each_pair's_order": {"agree": 1, "disagree": 0}, "mean_difference": 0.03, "mean_absolute_difference_as_percent_of_the_mean_size": 1.6, "mean_absolute_difference_in_changes_between_members_as_percent_of_their_mean_size": 3.3}}}]}